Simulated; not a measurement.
{"property": "nucleation of a metal on a surface: a small cluster, flat against heaped", "metal": "Rh", "atoms": 6, "substrate": "Si(111), with one CH₃ on each top Si atom", "series": ["Rh clusters on Si(111), with one CH₃ on each top Si atom, by the number of atoms", "Clusters of 6 atoms on Si(111), with one CH₃ on each top Si atom, by the metal", "Clusters of 6 Rh atoms, by the substrate"], "slab": "The slab was cut from the bulk crystal, with 3 bilayers and an H-capped back. The lowest bilayer and its H are held. Its cell has 99 atoms. A cluster on top may be only metastable, and bindings can't be compared between metals here.", "method": "Plane-wave PAW DFT, with a dipole correction, a 2×2 k-mesh and 0.03 eV of Gaussian smearing, from which the energies are extrapolated to none. r²SCAN+rVV10 (cutoff 510 eV) chose the structures. PBEsol (510 eV) and rev-vdW-DF2 (510 eV) relaxed those again wherever they give a value, with no wider search. All are on r²SCAN+rVV10's lattice. HSE06+D3(BJ) (510 eV) gives single points on r²SCAN+rVV10's structures. In the DFT code each final energy had a search for lower electronic states with collinear spins, which doesn't try every magnetic order. There is no spin–orbit, zero-point or thermal term, and no vibrations were calculated. The free atom is in each method's lowest state, which needn't be the real atom's.", "search": "The learned potentials PET-MAD-S v1.6.0 and PET-OMat-S v1.0.0 (with D3) and a third one relaxed 634 random, grown and altered starts, some of them as deep as the lone adatom, and any that split or came within 4.3 Å of its periodic image was dropped. r²SCAN+rVV10 at 450 eV on a 1×1 k-mesh shifted off Γ began to relax 39 of their low structures, and went on with 15, of which 6 had the full settings. A potential also chose some of the relaxations' steps, but every structure here ends on DFT's own forces (at most 0.06 eV/Å, or 0.08 in the other relaxed methods).", "definitions": "A cluster is heaped if an atom sits on top of others, or stands over 1.2 Å above one and clearly further from the slab, so an upright one counts. Any other is called flat, and can be tilted, puckered or even three-dimensional. Either may be a saddle. One under which a bond of the slab has parted counts apart, as reacted. Reactions, alloying and defects weren't searched for. But for their difference, the energies are of the lower of flat and heaped, and a positive binding is a gain.", "known_errors": "This method missed our own marks against measurements. In r²SCAN+rVV10, dimers' binding on metals had a median error of 47% (0.09 eV; always guessing the measured median gives 34%), too strong in 6 of 14, with the right sign in 10 of 11 changes over 0.1 eV. Lone atoms' binding, nearly all on metals, had a median error of 26% (0.53 eV; always guessing the measured median gives 15%), too strong in 21 of 26, with the right sign in 48 of 62 changes over 0.1 eV. Whether the flat cluster of six is the lower gave the observed wetting in 50 of 59 pairs, and wrongly said 'wets' in 9 and 'does not wet' in 0, while guessing that metals alone are wetted gets 50. No nitride, silica or passivated face was among these. A search of twice the effort from another seed, on 25 random pairs of this sort, ended over 0.1 eV lower for 8 of 129 structures and as much higher for 1 (by at most 1.2 eV, or 11% of that one's binding against free atoms). It found 6 forms that the first hadn't, and missed 3. With a denser mesh (and a metal one layer thicker) or a wider sheet, the binding per atom of 12 clusters of four against free atoms moved by at most 0.09 eV (2%). Heaped less flat moved by at most 0.11 eV (10% of its mean size), but for one case whose new search missed the lowest heap, by 2.0 eV.", "doubts": ["Some of these results are doubtful; see the notes after them."], "note": "Its flat form's atoms differ in height by 1.9 Å, so that form isn't a level layer.", "energies_eV": {"heaped less flat, for the whole cluster (positive if flat is lower)": {"r²SCAN+rVV10": 0.1, "HSE06+D3(BJ)": 0.09}, "binding per atom, against lone adatoms": {"r²SCAN+rVV10": 0.94, "PBEsol": 0.9, "HSE06+D3(BJ)": 1.06}, "binding of the last atom, against a lone adatom": {"r²SCAN+rVV10": 1.1, "PBEsol": 1.11}, "energy per atom over the bulk metal": {"r²SCAN+rVV10": 0.15, "PBEsol": -0.17}, "binding per atom, against free atoms": {"r²SCAN+rVV10": 5.64, "PBEsol": 6.84, "HSE06+D3(BJ)": 5.31}, "binding against two clusters, of 4 and 2 atoms": {"r²SCAN+rVV10": 1.52, "HSE06+D3(BJ)": 1.53}, "binding against two clusters, of 3 and 3 atoms": {"r²SCAN+rVV10": 1.73, "PBEsol": 1.76}}, "agreement_on_the_sign": {"heaped less flat, for the whole cluster (positive if flat is lower)": "all 2 methods agree", "binding per atom, against lone adatoms": "all 3 methods agree"}, "changes_of_form": ["In rev-vdW-DF2 the flat cluster reacted with the surface.", "In PBEsol the heaped cluster reacted with the surface.", "In rev-vdW-DF2 the heaped cluster reacted with the surface."], "reacted_over_the_lowest_intact_in_r²SCAN+rVV10_eV": 14.17, "structures_in_r²SCAN+rVV10": {"surface_cell_ang": [[11.53, 0.0], [-5.77, 9.99]], "flat": {"shape": "three-dimensional", "raised_atoms": 0, "distances_between_neighbours_ang": [2.76, 2.77, 2.81, 2.81, 2.86], "each_atom's_nearest_in_the_slab_ang": ["Si 2.35, Si 2.41, Si 2.42, Si 2.46, Si 2.46, Si 2.61", "Si 2.40, Si 2.42, Si 2.42, Si 2.47, Si 2.54, Si 2.57", "Si 2.37, Si 2.38, Si 2.39, Si 2.42, Si 2.50, Si 2.58", "Si 2.36, Si 2.38, Si 2.44, Si 2.48, Si 2.48, Si 2.65", "Si 2.31, Si 2.40, Si 2.44, Si 2.45, Si 2.45, Si 2.54", "Si 2.30, Si 2.36, Si 2.44, Si 2.49, Si 2.50, Si 2.50"], "heights_over_the_clean_slab's_highest_atom_but_H_ang": [-2.88, -4.68, -2.81, -2.9, -4.61, -4.48], "largest_move_of_a_slab_atom_but_H_ang": 0.53, "atoms'_Hirshfeld_moments_muB": [0.0, 0.0, 0.0, 0.0, 0.0, 0.0], "moment_of_the_cell_muB": 0.0, "work_function_eV": 3.34, "binding_within_the_cluster_lifted_off_and_frozen_eV": 9.23, "binding_of_that_frozen_cluster_to_the_slab_eV": 24.59, "distance_to_its_periodic_image_ang": 6.4, "atoms_from_its_middle_ang": ["Rh 2.36 -1.18 0.85", "Rh 0.66 0.03 -0.95", "Rh 0.59 2.19 0.91", "Rh -1.31 -0.89 0.83", "Rh -1.35 3.02 -0.88", "Rh -0.95 -3.18 -0.76"], "nearest_slab_atoms_ang": ["Si 1.16 -2.33 -1.16", "Si -1.61 0.75 -1.23", "Si 0.46 -2.53 1.19", "Si -1.17 -1.28 -2.14", "Si -1.66 1.43 1.08", "Si 2.77 1.24 0.99", "Si 0.58 0.05 1.93", "Si -3.25 2.25 -2.13", "Si 4.49 -2.28 1.09", "Si 2.65 1.35 -1.32", "Si 0.66 4.60 1.17", "Si 0.60 2.22 -2.10", "Si 0.62 -4.47 -2.11", "Si -3.25 4.52 -1.20", "Si 0.57 4.51 -1.20", "Si 2.52 -3.30 2.08", "Si -3.37 -2.23 1.12", "Si -3.30 0.00 2.00", "Si -3.25 -2.33 -1.24", "Si -1.36 -5.59 -1.24", "Si 2.49 3.36 2.05", "Si 2.73 -0.95 -2.13", "Si -1.30 3.53 2.05", "Si 4.47 -0.06 1.93", "Si -1.53 -3.39 2.01", "Si -1.34 5.59 -2.09", "Si -3.26 -4.53 -2.10", "Si -1.36 -5.59 1.13", "Si -3.26 4.52 1.17", "Si 4.56 -2.18 -1.28"]}, "heaped": {"shape": "three-dimensional", "raised_atoms": 1, "distances_between_neighbours_ang": [2.76, 2.8, 2.81, 2.87, 2.93], "each_atom's_nearest_in_the_slab_ang": ["Si 2.27, Si 2.39, Si 2.44, Si 2.48, Si 2.49, Si 2.57", "Si 2.31, Si 2.42, Si 2.45, Si 2.48, Si 2.49", "Si 2.29, Si 2.39, Si 2.42, Si 2.45, Si 2.48", "Si 2.35, Si 2.41, Si 2.43, Si 2.46, Si 2.46, Si 2.49", "Si 2.25, Si 2.30, Si 2.39, Si 2.39, Si 2.42, Si 2.51", "Si 2.34, Si 2.37, Si 2.37, Si 2.42, Si 2.42, Si 2.49"], "heights_over_the_clean_slab's_highest_atom_but_H_ang": [-2.96, -4.64, -2.94, -4.64, -2.49, -2.66], "largest_move_of_a_slab_atom_but_H_ang": 0.6, "atoms'_Hirshfeld_moments_muB": [0.1, 0.0, 0.0, 0.0, 0.0, 0.0], "moment_of_the_cell_muB": 0.4, "work_function_eV": 3.28, "binding_within_the_cluster_lifted_off_and_frozen_eV": 8.84, "binding_of_that_frozen_cluster_to_the_slab_eV": 24.89, "distance_to_its_periodic_image_ang": 6.5, "atoms_from_its_middle_ang": ["Rh -0.97 -1.89 0.43", "Rh 1.05 -1.05 -1.25", "Rh 1.07 1.33 0.45", "Rh -1.07 1.99 -1.25", "Rh -2.91 1.53 0.90", "Rh 2.83 -1.92 0.73"], "nearest_slab_atoms_ang": ["Si -1.00 0.38 0.64", "Si -3.14 3.82 0.83", "Si 2.95 0.23 -1.53", "Si 0.95 -0.83 1.60", "Si -1.20 -0.30 -1.73", "Si 0.96 -3.37 0.62", "Si 3.25 0.42 0.79", "Si -3.00 -3.12 0.69", "Si -0.96 2.63 1.74", "Si -4.89 0.19 0.75", "Si -2.96 3.45 -1.51", "Si -4.96 2.52 1.72", "Si 4.89 -3.18 0.78", "Si 2.93 -4.09 1.79", "Si 0.91 3.72 0.83", "Si -2.98 1.08 -2.44", "Si 2.87 -2.19 -2.44", "Si 0.90 3.44 -1.51", "Si 0.91 1.13 -2.44", "Si 2.83 2.55 1.72", "Si 1.03 -3.50 -1.70", "Si 4.89 -0.98 1.75", "Si -2.92 -0.87 1.62", "Si -1.04 -4.19 1.56", "Si -0.96 -2.47 -2.48", "Si -1.04 4.49 -2.42", "Si -2.98 -3.35 -1.64", "Si 4.78 -3.27 -1.58"]}, "reacted": {"shape": "three-dimensional", "distances_between_neighbours_ang": [2.39, 2.51, 2.51, 2.52, 2.56, 2.58, 2.58, 2.61, 2.62, 2.63, 2.7, 3.2], "each_atom's_nearest_in_the_slab_ang": ["H 1.92, H 2.07, C 2.75", "H 1.63, Si 2.26", "H 2.00, H 2.08, C 2.44", "H 2.07, H 2.29, C 2.60", "C 1.95", "C 1.94, H 2.11, H 2.20"], "heights_over_the_clean_slab's_highest_atom_but_H_ang": [1.56, 0.17, 1.86, 1.75, 3.36, 1.72], "slab_bonds_parted": {"C–H": 1, "C–Si": 1}, "largest_move_of_a_slab_atom_but_H_ang": 3.76, "bader_charge_e": 0.03, "atoms'_Hirshfeld_moments_muB": [1.2, 0.8, 1.1, 1.5, 0.4, 0.6], "moment_of_the_cell_muB": 6.0, "highest_filled_and_lowest_empty_level_on_the_mesh_from_the_vacuum_eV": [-3.95, -3.64], "distance_to_its_periodic_image_ang": 7.7, "atoms_from_its_middle_ang": ["Rh 0.07 -1.91 -0.18", "Rh 0.19 0.32 -1.57", "Rh -0.80 1.97 0.13", "Rh -1.77 -0.21 0.02", "Rh 0.22 0.09 1.62", "Rh 2.09 -0.26 -0.02"], "nearest_slab_atoms_ang": ["H 0.55 -1.23 -1.91", "C 1.92 1.02 1.43", "H -2.16 2.56 -1.21", "H -1.51 -2.60 -1.33", "H -2.94 -1.13 -1.42", "H -0.50 3.35 -1.41", "H 3.41 0.65 -1.39", "H 3.58 -1.17 -1.34", "H 1.83 -2.74 -1.31", "Si 0.33 -0.27 -3.74", "H -3.49 0.60 -1.27", "C -1.57 3.36 -1.72", "H 2.51 0.75 2.33", "H -0.41 -4.02 -1.49", "C 4.04 -0.23 -1.69", "H 1.63 2.44 -1.30", "C -3.68 -0.37 -1.75", "H 1.97 2.08 1.17", "C -1.40 -3.63 -1.74", "H -2.00 4.32 -1.44", "H 5.00 -0.13 -1.20", "C 2.30 -3.64 -1.74", "H -4.66 -0.73 -1.43", "H 1.78 -4.52 -1.35", "Si -1.61 0.88 -4.36"]}}, "states_in_HSE06+D3(BJ)": {"flat": {"moment_of_the_cell_muB": 0.0, "work_function_eV": 3.38}, "heaped": {"moment_of_the_cell_muB": 0.5, "work_function_eV": 3.28}, "clean slab": {"band_edges_from_the_vacuum_on_a_3x3_mesh_through_Gamma_eV": [-4.23, -2.56]}, "D3's_part_of_heaped_less_flat_which_can_jump_with_coordination_eV": 0.1}, "lone_adatom": {"binding_against_the_free_atom_eV": {"r²SCAN+rVV10": 4.7, "PBEsol": 5.94, "rev-vdW-DF2": 4.91, "HSE06+D3(BJ)": 4.24}, "in_r²SCAN+rVV10": {"each_atom's_nearest_in_the_slab_ang": ["Si 2.33, Si 2.33, Si 2.37, Si 2.39, Si 2.39, Si 2.46"], "heights_over_the_clean_slab's_highest_atom_but_H_ang": [-2.66], "largest_move_of_a_slab_atom_but_H_ang": 0.18, "atoms'_Hirshfeld_moments_muB": [0.1], "moment_of_the_cell_muB": 0.5, "work_function_eV": 3.54}}, "free_atom's_unpaired_electrons": {"r²SCAN+rVV10": 3.0, "PBEsol": 3.0, "rev-vdW-DF2": 3.0, "HSE06+D3(BJ)": 3.0}, "bulk_metal_cohesive_energy_eV": {"r²SCAN+rVV10": 5.79, "PBEsol": 6.67, "rev-vdW-DF2": 6.11}, "clean_slab_in_r²SCAN+rVV10": {"band_edges_from_the_vacuum_on_a_3x3_mesh_through_Gamma_eV": [-3.96, -2.72]}, "other_runs": "Those of the lone adatom, the clean slab and the other references are in this pair's record of two atoms, and each smaller cluster's in its own.", "notes_on_the_results": {"doubts": ["The lone adatom lies 2.7 Å below the slab's highest atom but H, and so in the surface or a hollow of it.", "An atom of the flat cluster of 5 lies 4.6 Å below the slab's highest atom but H, and so in the surface or a hollow of it.", "Under the heaped cluster of 5, a slab atom over 4.5 Å away moved by 0.7 Å, so its energy may include a change of the surface itself.", "An atom of the heaped cluster of 5 lies 4.8 Å below the slab's highest atom but H, and so in the surface or a hollow of it.", "An atom of the flat cluster lies 4.7 Å below the slab's highest atom but H, and so in the surface or a hollow of it.", "An atom of the heaped cluster lies 4.6 Å below the slab's highest atom but H, and so in the surface or a hollow of it.", "The cluster that the energies use lies wholly beneath the slab's top layer, so they say nothing of how the metal binds to this surface or wets it."]}, "run_times": ["relaxations with a learned potential, and not DFT, 4 runs (105 atoms): 1 to 31 s each on one shared H100.", "search for a cluster's structures on the learned potential PET-MAD-S v1.6.0 (105 atoms): 1,204 s on 8 vCPUs (AMD EPYC).", "search for a cluster's structures on the learned potential PET-OMat-S v1.0.0 (105 atoms): 1,476 s on 8 vCPUs (AMD EPYC).", "r²SCAN+rVV10 points of a first look at a cluster (first steps chosen on PET-MAD-S v1.6.0, corrected to them), in the DFT code, 11 runs (105 atoms): 123 to 445 s each on 8 vCPUs (AMD EPYC, Intel Xeon).", "r²SCAN+rVV10 points of a first look at a cluster (first steps chosen on PET-OMat-S v1.0.0, corrected to them), in the DFT code, 6 runs (105 atoms): 132 to 221 s each on 8 vCPUs (AMD EPYC).", "r²SCAN+rVV10 points of a first look at a cluster, in the DFT code, 5 runs (105 atoms): 91 to 321 s each on 8 vCPUs (AMD EPYC, Intel Xeon).", "r²SCAN+rVV10 points that relax a cluster (first steps chosen on PET-OMat-S v1.0.0, corrected to them), in the DFT code, 4 runs (105 atoms): 46 to 500 s each on 8 vCPUs (AMD EPYC, Intel Xeon).", "r²SCAN+rVV10 points that relax a cluster (first steps chosen on PET-MAD-S v1.6.0, corrected to them), in the DFT code, 6 runs (105 atoms): 96 to 411 s each on 8 vCPUs (AMD EPYC, Intel Xeon).", "r²SCAN+rVV10 points that relax a cluster, with the search for lower states (first steps chosen on PET-MAD-S v1.6.0, corrected to them), in the DFT code, 4 runs (105 atoms): 411 to 1,169 s each on 16 vCPUs (AMD EPYC, Intel Xeon).", "r²SCAN+rVV10 points that relax a cluster, with the search for lower states (first steps chosen on PET-OMat-S v1.0.0, corrected to them), in the DFT code (105 atoms): 662 s on 16 vCPUs (AMD EPYC).", "search for a cluster's structures at the lone adatom's depth, on the learned potential PET-MAD-S v1.6.0, 3 runs (105 atoms): 223 to 243 s each on 16 vCPUs (AMD EPYC, Intel Xeon).", "search for a cluster's structures at the lone adatom's depth, on the learned potential PET-OMat-S v1.0.0, 3 runs (105 atoms): 204 to 257 s each on 16 vCPUs (AMD EPYC, Intel Xeon).", "r²SCAN+rVV10 points of a first look at a cluster (first steps chosen on PET-MAD-S v1.6.0, corrected to them), in the DFT code, 7 runs (105 atoms): 21 to 33 s each on one H100.", "r²SCAN+rVV10 points of a first look at a cluster (first steps chosen on PET-OMat-S v1.0.0, corrected to them), in the DFT code, 10 runs (105 atoms): 18 to 41 s each on one H100.", "r²SCAN+rVV10 points that relax a cluster (first steps chosen on PET-OMat-S v1.0.0, corrected to them), in the DFT code, 4 runs (105 atoms): 23 to 55 s each on one H100.", "r²SCAN+rVV10 points that relax a cluster (first steps chosen on PET-MAD-S v1.6.0, corrected to them), in the DFT code (105 atoms): 27 s on one H100.", "r²SCAN+rVV10 points that relax a cluster, with the search for lower states (first steps chosen on PET-OMat-S v1.0.0, corrected to them), in the DFT code (105 atoms): 51 s on one H100.", "PBEsol points that relax a cluster, with the search for lower states (first steps chosen on PET-MAD-S v1.6.0, corrected to them), in the DFT code (105 atoms): 168 s on 16 vCPUs (AMD EPYC).", "rev-vdW-DF2 points that relax a cluster, with the search for lower states (first steps chosen on PET-MAD-S v1.6.0, corrected to them), in the DFT code (105 atoms): 397 s on 16 vCPUs (Intel Xeon).", "HSE06+D3(BJ) single point of a cluster on its slab, with the search for lower states, in the DFT code, 2 runs (105 atoms): 58 to 66 s each on one H100.", "r²SCAN+rVV10 single points of a cluster lifted off its slab, with the search for lower states, in the DFT code (6 atoms): 1,722 s on 8 vCPUs (AMD EPYC).", "PBEsol points that relax a cluster, with the search for lower states (first steps chosen on PET-OMat-S v1.0.0, corrected to them), in the DFT code (105 atoms): 92 s on one H100.", "rev-vdW-DF2 points that relax a cluster, with the search for lower states (first steps chosen on PET-OMat-S v1.0.0, corrected to them), in the DFT code (105 atoms): 59 s on one H100.", "r²SCAN+rVV10 single points of a cluster lifted off its slab, with the search for lower states, in the DFT code (6 atoms): 52 s on one H100."]}